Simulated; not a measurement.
{"material": "I4/mmm CaO₂(001) on P-3m1 ZrSe₂(0001)", "family": "junctions of semiconductors and insulators", "design": {"substrate": "ZrSe2", "film": "CaO2", "fit": 1}, "method": "One abrupt interface between two stoichiometric slabs in vacuum, at 0 K, with the film strained to the substrate. Each crystal was relaxed beforehand in r²SCAN+rVV10 in VASP. The learned potential PET-MAD ranked its faces and endings, and with D3 chose the arrangement, and but for a ferromagnet set the film's thinning and inner displacements and each slab's far face, which DFT holds as they are. r²SCAN+rVV10 in our DFT code (PAW, 480 eV, dipole correction) relaxed up to 6 Å on each side of the interface, and the same atoms of each slab alone, for up to three pairs of endings. The values are those of the pair with the highest work of separation less what its two cuts cost in the potential. Band edges are those of the unstrained bulk crystals in HSE06, plus any spin–orbit shift from r²SCAN in VASP, lined up by the atoms' potentials in each slab's middle, and followed to the interface along any field there.", "check_against_measurements": {"summary": "The valence offsets were compared with published measurements on 103 pairs, whatever face was measured, and the conduction offsets on 40, many of them derived from measured gaps. They were 0.91 and 0.93 eV off (root mean square). Half of the valence offsets were within 0.38 eV, but 19 missed by over 1 eV, and the worst by 3.9 eV. Sorted afterwards, those with a face that is said to be made neutral by a partly filled plane, or with a warning of a field, did no better than predicting no change, and those with a gap of over 6 eV were about 1.2 eV off. The work and the dipole are unchecked. About a fifth of the library was added after this comparison: most of its magnets, ordered alloys and semimetals, every crystal of over 24 atoms, and those with Pr, Nd or a noble gas.", "properties": {"valence offset": {"bar": "missed, with a mean error in a change of 0.92 eV, against a bar of 0.35 and 1.76 for predicting no change", "least_change_taken_as_resolved": "0.95 eV"}, "conduction offset": {"bar": "missed, with a mean error in a change of 0.70 eV, against a bar of 0.35 and 1.42 for predicting no change", "least_change_taken_as_resolved": "0.95 eV"}}}, "known_limit": "Our DFT code often warns that a k-mesh, which is shifted off Γ, lacks the crystal's symmetry. For 107 bulk crystals with that warning, the HSE06 gaps were within 0.1 eV of VASP's. Its effect on the slabs is untested.", "warnings": ["Nothing tests whether the two crystals would react, or whether this interface could be grown. Other faces, endings or oxygen contents can give very different values."], "substrate": {"formula": "ZrSe2", "space_group": "P-3m1", "lattice_lengths_A": [3.796, 3.796, 6.192], "face": "(0001)", "cells_in_the_ending": 1, "outer_planes_before_relaxing": "Se, Zr at 1.6 Å", "hse06_gap_eV": 0.85, "spin_orbit_coupling_included": true, "bare_ionisation_energy_eV": 5.94, "bare_electron_affinity_eV": 5.1}, "film": {"formula": "CaO2", "space_group": "I4/mmm", "lattice_lengths_A": [3.273, 3.273, 6.634], "face": "(001)", "cells_in_the_ending": 1, "outer_planes_before_relaxing": "O, Ca at 0.8 Å, O at 1.5 Å", "hse06_gap_eV": 5.11, "spin_orbit_coupling_included": false, "bare_ionisation_energy_eV": 6.42, "bare_electron_affinity_eV": 1.31}, "fit": "6 cells of CaO₂(001) on 5 of ZrSe₂(0001), with [010] along [1-100], in 62.4 Å² and 168 atoms; the film is strained by +0.4% and −3.4% in the plane and +1.5% along its normal", "values": {"valence_offset_eV": -0.55, "conduction_offset_eV": 3.71, "work_of_separation_J_per_m2": 0.35, "shortest_distance_across_A": 3.13, "interface_dipole_eV": -0.08, "alignment": "straddling (type I), with the lower conduction edge in ZrSe₂ and the higher valence edge in ZrSe₂"}, "standard_errors": {}, "definitions": {"valence_offset_eV": "The film's valence edge less the substrate's.", "conduction_offset_eV": "The film's conduction edge less the substrate's.", "work_of_separation_J_per_m2": "The energy to part the interface into two relaxed slabs, with the film still strained.", "shortest_distance_across_A": "The shortest distance between an atom of the substrate and one of the film.", "interface_dipole_eV": "How far joining raises the film's levels against the substrate's, from where a common vacuum level puts them."}, "search": ["the learned potential PET-MAD, with D3's dispersion, relaxed 32 placings, and has a work of separation of 0.43 J/m² for this one", "ZrSe₂ ends, before relaxing and in one cell of its face, in Se, Zr at 1.6 Å", "CaO₂ ends, before relaxing and in one cell of its face, in O, Ca at 0.8 Å, O at 1.5 Å"], "other_endings": [], "bonding": "shortest distance across 3.13 Å (O–Se, the film's atom first); contacts within 1.17 times their covalent radii and 0.7 Å of both atoms' shortest: Ca–Se 3.2 per nm² at 3.45–3.46 Å", "structure": {"cell_A": [[0.0, 6.575, 0.0], [-9.49, -3.287, 0.0], [0.0, 0.0, 56.0]], "symbols": "Se Zr Se Se Zr Se Se Zr Se Se Zr Se Se Zr Se Se Zr Se Se Zr Se Se Zr Se Se Zr Se Se Zr Se Se Zr Se Se Zr Se Se Zr Se Se Zr Se Se Zr Se Se Zr Se Se Zr Se Se Zr Se Se Zr Se Se Zr Se O Ca O O Ca O O Ca O O Ca O O Ca O O Ca O O Ca O O Ca O O Ca O O Ca O O Ca O O Ca O O Ca O O Ca O O Ca O O Ca O O Ca O O Ca O O Ca O O Ca O O Ca O O Ca O O Ca O O Ca O O Ca O O Ca O O Ca O O Ca O O Ca O O Ca O O Ca O O Ca O O Ca O O Ca O O Ca O O Ca O", "substrate_atoms": 60, "positions_from_the_learned_potential_A": [[-5.69, 1.1, 6.65], [-7.6, -0.01, 8.21], [-7.59, 2.19, 9.77], [-5.69, 1.1, 12.79], [-7.59, 0.0, 14.35], [-7.59, 2.19, 15.92], [-5.69, 1.1, 18.98], [-7.59, 0.0, 20.55], [-7.59, 2.19, 22.11], [-5.69, 1.12, 25.12], [-7.6, 0.02, 26.68], [-7.58, 2.22, 28.24], [-1.9, 1.1, 6.65], [-3.8, -0.01, 8.21], [-3.8, 2.19, 9.77], [-1.9, 1.1, 12.79], [-3.8, 0.0, 14.35], [-3.8, 2.19, 15.92], [-1.9, 1.1, 18.98], [-3.8, 0.0, 20.55], [-3.8, 2.19, 22.11], [-1.9, 1.11, 25.12], [-3.8, 0.02, 26.68], [-3.79, 2.21, 28.25], [-3.79, 4.38, 6.65], [-5.7, 3.28, 8.21], [-5.7, -1.09, 9.77], [-3.8, 4.38, 12.79], [-5.69, 3.29, 14.35], [-5.69, -1.1, 15.92], [-3.8, 4.38, 18.98], [-5.69, 3.29, 20.55], [-5.69, -1.1, 22.11], [-3.8, 4.4, 25.12], [-5.7, 3.31, 26.68], [-5.7, -1.07, 28.24], [-7.59, -2.19, 6.65], [-0.0, 6.57, 8.21], [-0.0, 2.19, 9.77], [-7.59, -2.19, 12.79], [0.0, 0.0, 14.35], [-0.0, 2.19, 15.92], [-7.59, -2.19, 18.98], [0.0, 0.0, 20.55], [-0.0, 2.19, 22.11], [-7.6, -2.17, 25.12], [-0.0, 0.02, 26.68], [-0.01, 2.22, 28.25], [-9.49, 1.1, 6.65], [-1.9, 3.28, 8.21], [-1.9, 5.48, 9.77], [-9.49, 1.1, 12.79], [-1.9, 3.29, 14.35], [-1.9, 5.48, 15.92], [-9.49, 1.1, 18.98], [-1.9, 3.29, 20.55], [-1.9, 5.48, 22.11], [-9.49, 1.12, 25.12], [-1.9, 3.3, 26.67], [-1.9, 5.5, 28.23], [-3.53, 2.25, 49.35], [-5.11, 3.89, 48.53], [-3.53, 2.25, 47.84], [-5.12, 3.91, 45.95], [-3.54, 2.26, 45.18], [-5.11, 3.9, 44.45], [-3.53, 2.26, 42.59], [-5.11, 3.9, 41.83], [-3.53, 2.26, 41.08], [-5.11, 3.9, 39.22], [-3.53, 2.26, 38.47], [-5.11, 3.9, 37.71], [-3.53, 2.26, 35.85], [-5.12, 3.9, 35.09], [-3.54, 2.27, 34.35], [-5.11, 3.87, 32.45], [-3.53, 2.25, 31.65], [-5.11, 3.9, 30.95], [-3.53, -1.04, 49.35], [-5.11, 0.61, 48.53], [-3.53, -1.04, 47.84], [-5.12, 0.62, 45.95], [-3.54, -1.03, 45.18], [-5.11, 0.61, 44.45], [-3.53, -1.03, 42.59], [-5.11, 0.61, 41.83], [-3.53, -1.03, 41.08], [-5.11, 0.61, 39.22], [-3.53, -1.03, 38.47], [-5.11, 0.61, 37.71], [-3.53, -1.03, 35.85], [-5.12, 0.62, 35.09], [-3.53, -1.02, 34.35], [-5.11, 0.61, 32.45], [-3.53, -1.04, 31.75], [-5.11, 0.6, 30.95], [-6.69, 2.25, 49.35], [-8.27, -2.68, 48.53], [-6.69, 2.25, 47.84], [-8.28, -2.67, 45.95], [-6.7, 2.26, 45.18], [-8.28, -2.67, 44.45], [-6.69, 2.26, 42.59], [-8.28, -2.67, 41.83], [-6.7, 2.26, 41.08], [-8.28, -2.67, 39.22], [-6.69, 2.26, 38.47], [-8.28, -2.67, 37.71], [-6.69, 2.26, 35.85], [-8.28, -2.67, 35.09], [-6.7, 2.27, 34.35], [-8.27, -2.68, 32.46], [-6.7, 2.25, 31.69], [-8.27, -2.69, 30.95], [-6.69, -1.04, 49.35], [-8.27, 0.61, 48.53], [-6.69, -1.04, 47.84], [-8.28, 0.62, 45.95], [-6.7, -1.03, 45.18], [-8.28, 0.61, 44.45], [-6.69, -1.03, 42.59], [-8.28, 0.61, 41.83], [-6.7, -1.03, 41.08], [-8.28, 0.61, 39.22], [-6.69, -1.03, 38.47], [-8.28, 0.61, 37.71], [-6.69, -1.03, 35.85], [-8.28, 0.61, 35.09], [-6.69, -1.02, 34.35], [-8.27, 0.6, 32.46], [-6.69, -1.04, 31.72], [-8.27, 0.61, 30.95], [-0.37, 5.54, 49.35], [-1.95, 0.61, 48.53], [-0.37, 5.54, 47.84], [-1.96, 0.62, 45.95], [-0.37, 5.55, 45.18], [-1.95, 0.61, 44.45], [-0.37, 5.54, 42.59], [-1.95, 0.61, 41.83], [-0.37, 5.54, 41.08], [-1.95, 0.61, 39.22], [-0.37, 5.54, 38.47], [-1.95, 0.61, 37.71], [-0.37, 5.54, 35.85], [-1.95, 0.62, 35.09], [-0.38, 5.55, 34.35], [-1.95, 0.62, 32.45], [-0.37, 5.54, 31.76], [-1.95, 0.59, 30.94], [-0.37, 2.25, 49.35], [-1.95, 3.89, 48.53], [-0.37, 2.25, 47.84], [-1.96, 3.91, 45.95], [-0.37, 2.26, 45.18], [-1.95, 3.9, 44.45], [-0.37, 2.26, 42.59], [-1.95, 3.9, 41.83], [-0.37, 2.26, 41.08], [-1.95, 3.9, 39.22], [-0.37, 2.26, 38.47], [-1.95, 3.9, 37.71], [-0.37, 2.26, 35.85], [-1.95, 3.9, 35.09], [-0.37, 2.26, 34.35], [-1.95, 3.87, 32.45], [-0.36, 2.25, 31.66], [-1.95, 3.91, 30.94]], "relaxed_positions_A": [[-5.69, 1.1, 6.65], [-7.6, -0.01, 8.21], [-7.59, 2.19, 9.77], [-5.69, 1.1, 12.79], [-7.59, 0.0, 14.35], [-7.59, 2.19, 15.92], [-5.69, 1.1, 18.98], [-7.59, 0.0, 20.55], [-7.59, 2.19, 22.11], [-5.69, 1.12, 25.15], [-7.59, 0.02, 26.71], [-7.59, 2.22, 28.27], [-1.9, 1.1, 6.65], [-3.8, -0.01, 8.21], [-3.8, 2.19, 9.77], [-1.9, 1.1, 12.79], [-3.8, 0.0, 14.35], [-3.8, 2.19, 15.92], [-1.9, 1.1, 18.98], [-3.8, 0.0, 20.55], [-3.8, 2.19, 22.11], [-1.9, 1.12, 25.15], [-3.8, 0.02, 26.71], [-3.79, 2.22, 28.28], [-3.79, 4.38, 6.65], [-5.7, 3.28, 8.21], [-5.7, -1.09, 9.77], [-3.8, 4.38, 12.79], [-5.69, 3.29, 14.35], [-5.69, -1.1, 15.92], [-3.8, 4.38, 18.98], [-5.69, 3.29, 20.55], [-5.69, -1.1, 22.11], [-3.8, 4.41, 25.15], [-5.7, 3.31, 26.71], [-5.7, -1.07, 28.27], [-7.59, -2.19, 6.65], [-0.0, 6.57, 8.21], [-0.0, 2.19, 9.77], [-7.59, -2.19, 12.79], [0.0, 0.0, 14.35], [0.0, 2.19, 15.92], [-7.59, -2.19, 18.98], [0.0, 0.0, 20.55], [0.0, 2.19, 22.11], [-7.6, -2.17, 25.15], [-0.0, 0.02, 26.71], [-0.01, 2.22, 28.28], [-9.49, 1.1, 6.65], [-1.9, 3.28, 8.21], [-1.9, 5.48, 9.77], [-9.49, 1.1, 12.79], [-1.9, 3.29, 14.35], [-1.9, 5.48, 15.92], [-9.49, 1.1, 18.98], [-1.9, 3.29, 20.55], [-1.9, 5.48, 22.11], [-9.49, 1.12, 25.15], [-1.9, 3.31, 26.71], [-1.9, 5.5, 28.27], [-3.53, 2.24, 49.31], [-5.11, 3.89, 48.5], [-3.53, 2.24, 47.8], [-5.12, 3.9, 45.91], [-3.54, 2.25, 45.15], [-5.11, 3.89, 44.41], [-3.53, 2.25, 42.55], [-5.11, 3.89, 41.8], [-3.53, 2.25, 41.04], [-5.11, 3.89, 39.18], [-3.53, 2.25, 38.43], [-5.11, 3.89, 37.67], [-3.53, 2.25, 35.81], [-5.11, 3.89, 35.05], [-3.53, 2.25, 34.32], [-5.11, 3.88, 32.46], [-3.53, 2.25, 31.72], [-5.12, 3.9, 30.96], [-3.53, -1.05, 49.31], [-5.11, 0.6, 48.5], [-3.53, -1.05, 47.8], [-5.12, 0.61, 45.91], [-3.54, -1.04, 45.15], [-5.11, 0.61, 44.41], [-3.53, -1.04, 42.55], [-5.11, 0.61, 41.8], [-3.53, -1.04, 41.04], [-5.11, 0.61, 39.18], [-3.53, -1.04, 38.43], [-5.11, 0.61, 37.67], [-3.53, -1.04, 35.81], [-5.11, 0.61, 35.05], [-3.53, -1.04, 34.32], [-5.11, 0.61, 32.46], [-3.53, -1.04, 31.78], [-5.11, 0.6, 30.96], [-6.69, 2.24, 49.31], [-8.27, -2.69, 48.5], [-6.69, 2.24, 47.8], [-8.28, -2.68, 45.91], [-6.7, 2.25, 45.15], [-8.28, -2.68, 44.41], [-6.69, 2.25, 42.55], [-8.28, -2.68, 41.8], [-6.69, 2.25, 41.04], [-8.28, -2.68, 39.18], [-6.69, 2.25, 38.43], [-8.28, -2.68, 37.67], [-6.69, 2.25, 35.81], [-8.28, -2.68, 35.05], [-6.7, 2.25, 34.32], [-8.27, -2.68, 32.46], [-6.69, 2.25, 31.74], [-8.28, -2.69, 30.96], [-6.69, -1.05, 49.31], [-8.27, 0.6, 48.5], [-6.69, -1.05, 47.8], [-8.28, 0.61, 45.91], [-6.7, -1.04, 45.15], [-8.28, 0.61, 44.41], [-6.69, -1.04, 42.55], [-8.28, 0.61, 41.8], [-6.69, -1.04, 41.04], [-8.28, 0.61, 39.18], [-6.69, -1.04, 38.43], [-8.28, 0.61, 37.67], [-6.69, -1.04, 35.81], [-8.28, 0.61, 35.05], [-6.69, -1.04, 34.32], [-8.28, 0.6, 32.46], [-6.69, -1.04, 31.76], [-8.27, 0.61, 30.96], [-0.36, 5.53, 49.31], [-1.95, 0.6, 48.5], [-0.37, 5.53, 47.8], [-1.96, 0.61, 45.91], [-0.37, 5.54, 45.15], [-1.95, 0.61, 44.41], [-0.37, 5.54, 42.55], [-1.95, 0.61, 41.8], [-0.37, 5.54, 41.04], [-1.95, 0.61, 39.18], [-0.37, 5.54, 38.43], [-1.95, 0.61, 37.67], [-0.37, 5.54, 35.81], [-1.95, 0.61, 35.05], [-0.37, 5.54, 34.32], [-1.95, 0.62, 32.46], [-0.37, 5.54, 31.78], [-1.95, 0.59, 30.96], [-0.36, 2.24, 49.31], [-1.95, 3.89, 48.5], [-0.37, 2.24, 47.8], [-1.96, 3.9, 45.91], [-0.37, 2.25, 45.15], [-1.95, 3.89, 44.41], [-0.37, 2.25, 42.55], [-1.95, 3.89, 41.8], [-0.37, 2.25, 41.04], [-1.95, 3.89, 39.18], [-0.37, 2.25, 38.43], [-1.95, 3.89, 37.67], [-0.37, 2.25, 35.81], [-1.95, 3.89, 35.05], [-0.37, 2.25, 34.32], [-1.95, 3.88, 32.46], [-0.37, 2.25, 31.72], [-1.95, 3.9, 30.96]], "largest_force_eV_per_A": 0.044}, "run_times": ["structure search with the learned potential PET-MAD and D3 (168 atoms): 248 s on 16 vCPUs (AMD EPYC).", "r²SCAN+rVV10 potentials and edges of a bulk crystal in our DFT code, 2 runs (3 atoms): 4 to 6 s each on 16 vCPUs (AMD EPYC).", "HSE06 band edges of a bulk crystal in our DFT code, 2 runs (3 atoms): 6 to 7 s each on 16 vCPUs (AMD EPYC).", "r²SCAN+rVV10 relaxation of a slab in our DFT code, 3 runs (60 to 168 atoms): 123 to 871 s each on 16 vCPUs (AMD EPYC, Intel Xeon).", "r²SCAN+rVV10 single point of a slab in our DFT code, 3 runs (60 to 168 atoms): 32 to 521 s each on 16 vCPUs (AMD EPYC)."]}